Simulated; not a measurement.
{"reaction": "Ir(cod)Cp + Al(CH3)3 → Ir(CH3)(cod) + Al(CH3)2Cp", "what": "Exchange of ligands in the gas: Cp on Ir changes places with CH3 on the Al of Al(CH3)3.", "abbreviations": {"cod": "1,5-cyclooctadiene, C8H12", "Cp": "cyclopentadienyl, C5H5"}, "about": "One reaction of two uncharged molecules in the gas. The first is a precursor for atomic layer or chemical vapour deposition, a fragment of one or the product of its earlier exchanges, and the other a co-reactant, etchant, by-product or radical that it may meet. Such reactions run where doses overlap, and are only analogues of those on a surface. The reaction was listed by rule, so the same pair may react faster in another way, and its molecules may never have been made. Each is taken as a monomer, though some, such as BH3 and many of Al's, dimerise. Formulas show which atoms are joined, and no multiple bonds.", "method": {"program": "PySCF 2.15.1, in Gaussian basis sets with density fitting. Elements beyond Kr have scalar-relativistic core potentials, and lighter ones no relativity.", "search": "The learned potential OrbMol-v2 searched each molecule's shapes, conformers and spins. It sought the path from random guesses with the bonds half made, and by drawing the free molecules together, and followed each saddle down on both sides. Isomers of one complex are taken to interconvert freely.", "structures": "The lowest few forms of each molecule and the lowest path's saddles were relaxed in ωB97X-D3(BJ), in def2-TZVP with def2-SVP on C and H. So were that path's intermediates, and the reactants' complex and the deepest one where the potential binds them by over 34 kJ/mol, in one whole spin. That functional also gave the harmonic vibrations (by finite differences), the dipoles, the Mayer bond orders and the Hirshfeld charges, whose free atoms are spherical, spin-restricted Hartree–Fock ones.", "energies": "Single points on those structures in def2-TZVPD, with no counterpoise correction. ωB97M-V is the main method, and each molecule has the spin that is lowest in it. Open shells are unrestricted, and so is a singlet saddle, pair's complex or molecule with a partly filled d shell, where ωB97X-D3(BJ) finds that lower. Those states were tested for stability only in that functional, from which the others start. The d⁰ molecules of Cr, Ru and Os were tested too, unless a doubt says otherwise, but are taken as open shells only where all four functionals prefer that by 8 kJ/mol or more, since exact exchange favours it. Other singlet molecules are restricted and untested. r²SCAN has no exact exchange, and usually puts barriers too low. Spin–orbit coupling is left out, but for the levels of free O, OH and halogen atoms, which are from separate first-order PBE0 runs in our DFT code.", "thermal_terms": "Ideal gases at 1 bar, of rigid rotors with unscaled harmonic vibrations, each in one conformer. The entropy of modes under about 100 cm⁻¹ is damped by Grimme's formula. All the methods share these terms.", "rates": "Transition-state theory from the free reactants over each saddle, with Eckart's tunnelling. That is in series with their meeting, as hard spheres 5 Å across, and with the products' parting, by detailed balance with such a meeting (or for a single product, with its falling apart at kT/h). They're forward rates, in the limit of high pressure, with any complex in a steady state. An error of 10 kJ/mol changes one eightfold at 300 °C. The shared entropies' error can be tenfold too, and isn't in the spread."}, "known_errors": ["Against measurements on small molecules, ωB97M-V missed three of our five marks. Its reaction enthalpies are off by 7 kJ/mol on average (8%) in 27 cases with no transition metal, which passed, and by 20 (24%) in 14 with one, which missed. Its 16 rates of abstraction are off threefold on average, which passed. Its 12 other rates are off twentyfold, and their changes between like cases by 106%, which missed. The worst are its only two of transition metals: Ti(NMe2)4 with NH3 is ten million times too slow, for no known reason, and Fe(CO)4 with H2, which changes spin, 20,000 times too fast. Its 20 activation energies are off by 7 kJ/mol (42%), which missed. In that order CCSD(T), which lacks that Ti case, is off by 6%, 16%, elevenfold, eightfold and 21%. Four more cases have no calculated rate. Nearly all the rates are of silanes and germanes, and none is of Mo, W, Ru, Rh or Ir, nor of an exchange between centres, a silylation, an addition to an oxo or a transfer of O.", "In 47 random cases with a rate, most of them small, a separate search from other random starts gave one over ten times higher in 1 (2%), by 300,000 times, and over ten times lower in 2.", "DFT refines only the potential's lowest saddle for a stage, unless that fails. "], "molecules": {"Ir(cod)Cp": {"spin": "singlet", "reacting_bonds": ["Ir–C 2.19 Å, order 0.47; summed over that group's 5 donor atoms, 1.99"], "charges_e": ["Ir +0.19"], "dipole_D": 0.89, "symmetry_number": 1}, "Al(CH3)3": {"spin": "singlet", "reacting_bonds": ["Al–C 1.96 Å, order 1.05"], "dipole_D": 0.01, "symmetry_number": 6}, "Ir(CH3)(cod)": {"spin": "singlet", "reacting_bonds": ["Ir–C 2.07 Å, order 0.90"], "charges_e": ["Ir +0.25"], "dipole_D": 1.55, "symmetry_number": 1}, "Al(CH3)2Cp": {"spin": "singlet", "reacting_bonds": ["Al–C 2.26 Å, order 0.42; summed over that group's 5 donor atoms, 1.88"], "charges_e": ["Al +0.50"], "dipole_D": 0.93, "symmetry_number": 1}}, "reaction_enthalpy_at_298_K_kJ_mol": {"ωB97M-V": 180.5, "PW6B95-D3(BJ)": 164.2, "PBE0-D3(BJ)": 169.1, "r²SCAN-D4": 157.4, "range": "23.1 kJ/mol, 14% of their mean size", "signs": "agree"}, "of_which_zero_point_kJ_mol": -1.3, "reaction_entropy_at_298_K_J_mol_K": 18.9, "ωB97M-V_reaction_free_energy_at_1_bar_kJ_mol": {"100 °C": 173.1, "200 °C": 170.7, "300 °C": 168.3, "400 °C": 165.7}, "paths": [{"whole_spin": "singlet", "tries": 104, "path": "The lowest found. A lower one may exist.", "stages": [{"imaginary_mode_cm-1": "72i", "enthalpy_over_the_free_reactants_at_298_K_kJ_mol": {"ωB97M-V": 44.7, "PW6B95-D3(BJ)": 36.2, "PBE0-D3(BJ)": 33.8, "r²SCAN-D4": 20.5, "range": "24.2 kJ/mol, 72% of their mean size", "signs": "agree"}, "of_which_zero_point_kJ_mol": 9.1, "entropy_at_298_K_J_mol_K": -209.6, "parting": ["Ir–C 2.17 Å, order 0.68; summed over that group's 5 donor atoms, 1.06", "Al–C 2.56 Å, order 0.24"], "forming": ["Ir–C 2.12 Å, order 0.94", "Al–C 3.01 Å, order 0.09; summed over that group's 5 donor atoms, 0.12"], "other_bonds_between_the_two": ["Ir–Al 2.37 Å, order 0.64"], "charge_on_the_first_reactants_atoms_e": 0.07, "structure_Å": "Ir 0.00 0.00 0.00; C -0.25 1.24 -1.78; H 0.75 1.44 -2.19; C -0.63 1.99 -0.65; H 0.10 2.71 -0.26; C -2.09 2.26 -0.29; H -2.16 3.26 0.18; H -2.69 2.32 -1.21; C -2.66 1.21 0.68; H -2.44 1.52 1.71; H -3.76 1.16 0.60; C -2.06 -0.17 0.49; H -2.16 -0.83 1.36; C -1.86 -0.81 -0.76; H -1.85 -1.91 -0.73; C -2.32 -0.21 -2.08; H -3.21 0.41 -1.91; H -2.64 -1.02 -2.76; C -1.21 0.60 -2.76; H -0.62 -0.06 -3.41; H -1.63 1.38 -3.43; C 2.04 0.73 0.14; H 2.17 1.51 -0.61; C 3.03 -0.36 0.20; H 3.51 -0.81 -0.67; C 3.26 -0.68 1.52; H 3.90 -1.49 1.88; C 2.49 0.21 2.35; H 2.45 0.18 3.44; C 1.79 1.08 1.54; H 1.18 1.93 1.88; Al 0.86 -1.72 -1.38; C 2.01 -1.21 -2.89; H 2.38 -0.17 -2.86; H 1.47 -1.35 -3.84; H 2.88 -1.88 -2.93; C 0.29 -1.78 1.12; H 0.21 -1.39 2.14; H 1.25 -2.32 1.10; H -0.52 -2.52 0.99; C 0.33 -3.61 -1.50; H 1.15 -4.23 -1.11; H 0.20 -3.90 -2.55; H -0.58 -3.90 -0.94"}], "lowest_complexes_found": [{"what": "the products' complex", "enthalpy_over_the_free_reactants_at_298_K_kJ_mol": {"ωB97M-V": 17.3, "PW6B95-D3(BJ)": 3.5, "PBE0-D3(BJ)": 3.8, "r²SCAN-D4": -11.8, "range": "29.1 kJ/mol, 320% of their mean size", "signs": "differ"}, "entropy_at_298_K_J_mol_K": -199.9, "parting": ["Ir–C 2.29 Å, order 0.48; summed over that group's 5 donor atoms, 0.85", "Al–C 2.89 Å, order 0.09"], "forming": ["Ir–C 2.08 Å, order 1.02", "Al–C 2.21 Å, order 0.46; summed over that group's 5 donor atoms, 0.62"], "other_bonds_between_the_two": ["Ir–Al 2.46 Å, order 0.54"], "charge_on_the_first_reactants_atoms_e": 0.18}]}], "rates": {"°C": [100, 200, 300, 400], "log10_rate_constant_cm3_per_molecule_and_s": {"ωB97M-V": [-33.9, -28.4, -24.9, -22.4], "PW6B95-D3(BJ)": [-31.6, -26.6, -23.4, -21.1], "PBE0-D3(BJ)": [-32.3, -27.2, -23.8, -21.5], "r²SCAN-D4": [-30.6, -25.9, -22.8, -20.6], "range": [3.3, 2.5, 2.1, 1.8]}, "ωB97M-V_log10_chance_per_collision": [-24.3, -18.9, -15.4, -12.9], "ωB97M-V_limited_at_300_°C_by": "the products' parting, so this is only a ceiling, and the need to line up can make the real rate far lower", "ωB97M-V_tunnelling_factor_at_the_highest_saddle": [1.0, 1.0, 1.0, 1.0]}, "doubts": ["Some of these results are doubtful; see the notes after them."], "notes_on_the_results": {"doubts": ["On the potential the singlet saddle's descent towards the reactants stops in a strained form, about 81 kJ/mol over them. The way between the two wasn't sought, so the barrier may be higher."]}, "run_times": ["search over shapes, conformers and spins, with the learned potential OrbMol-v2, 2 runs (25 to 31 atoms): 85 to 260 s each on 16 vCPUs (AMD EPYC, Intel Xeon).", "ωB97X-D3(BJ) relaxations and vibrations, and single points in four functionals, in PySCF (31 atoms): 3,914 s on 16 vCPUs (AMD EPYC).", "search over shapes, conformers and spins, with the learned potential OrbMol-v2, 2 runs (13 to 19 atoms): 26 to 73 s each on 4 vCPUs (AMD EPYC).", "ωB97X-D3(BJ) relaxations and vibrations, and single points in four functionals, in PySCF (13 atoms): 320 s on 4 vCPUs (AMD EPYC).", "ωB97X-D3(BJ) relaxations and vibrations, and single points in four functionals, in PySCF, 2 runs (19 to 25 atoms): 802 to 2,381 s each on 8 vCPUs (AMD EPYC).", "search for a reaction's path, with the learned potential OrbMol-v2 (44 atoms): 5,837 s on 16 vCPUs (AMD EPYC).", "ωB97X-D3(BJ) saddle search and vibrations, and single points in four functionals, in PySCF (44 atoms): 8,765 s on 32 vCPUs (Intel Xeon).", "ωB97X-D3(BJ) relaxation of a complex, its vibrations, and single points in four functionals, in PySCF (44 atoms): 12,038 s on 32 vCPUs (AMD EPYC)."]}